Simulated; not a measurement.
{"series": "added HX (4.3 per nm², or 2/3 for each (1×1) cell of the unreconstructed face), on AlN(10-10), with one NH₂ on each top Al and one H on each top N", "what_changes": "the halogen X", "about": "These values are gathered from the members' own records, and the series may have further members that aren't given here. A pair of members is compared in the methods that have both. The methods disagree on it if two put it in opposite orders, each by more than any stated margin, and it's otherwise too close to tell if one is within that margin. Signs are counted likewise. A percentage is null where the mean size is within the margin. Agreement between methods doesn't show that they're right.", "quantities": [{"quantity": "the mean energy of HX(g) → HX(surface, split or whole), in eV", "methods_and_checks": ["r²SCAN+rVV10, on the lowest structures that a search on learned potentials and DFT's relaxations found. A mean or a change counts from the starting surface. RPBE, rev-vdW-DF2 and HSE06 are single points on the r²SCAN+rVV10 structures and lattice, and of those only rev-vdW-DF2 has dispersion. The cell keeps the untreated lattice, so a modified layer can be strained. Energies have no zero-point, thermal or spin–orbit terms, and none is a barrier. These values haven't been checked against measurements."], "members": [{"member": "F", "note": "The added atoms lie on the surface, and break none of its back bonds. Still whole: 0 of the 4 HF. Formed, and still on the surface: 5 NH₃ (1 bonded to an atom of the surface).", "r²SCAN+rVV10": -1.84, "RPBE": -1.51, "rev-vdW-DF2": -1.71, "HSE06": -1.63}, {"member": "Cl", "note": "The added atoms lie on the surface, and break none of its back bonds. Still whole: 0 of the 4 HCl. Formed, and still on the surface: 5 NH₃ (4 bonded to an atom of the surface).", "r²SCAN+rVV10": -1.57, "RPBE": -0.98, "rev-vdW-DF2": -1.47, "HSE06": -1.3}], "agreement": {"margin": 0.03, "all methods": {"on_each_member's_sign": {"agree": 2, "disagree": 0}, "on_each_pair's_order": {"agree": 1, "disagree": 0}}, "RPBE against r²SCAN+rVV10": {"on_each_member's_sign": {"agree": 2, "disagree": 0}, "on_each_pair's_order": {"agree": 1, "disagree": 0}, "mean_difference": 0.46, "mean_absolute_difference_as_percent_of_the_mean_size": 27.0, "mean_absolute_difference_in_changes_between_members_as_percent_of_their_mean_size": 96.3}, "rev-vdW-DF2 against r²SCAN+rVV10": {"on_each_member's_sign": {"agree": 2, "disagree": 0}, "on_each_pair's_order": {"agree": 1, "disagree": 0}, "mean_difference": 0.115, "mean_absolute_difference_as_percent_of_the_mean_size": 6.7, "mean_absolute_difference_in_changes_between_members_as_percent_of_their_mean_size": 11.1}, "HSE06 against r²SCAN+rVV10": {"on_each_member's_sign": {"agree": 2, "disagree": 0}, "on_each_pair's_order": {"agree": 1, "disagree": 0}, "mean_difference": 0.24, "mean_absolute_difference_as_percent_of_the_mean_size": 14.1, "mean_absolute_difference_in_changes_between_members_as_percent_of_their_mean_size": 22.2}}}, {"quantity": "the rise of the vacuum level over the slab's inside, in eV", "methods_and_checks": ["r²SCAN+rVV10, on the lowest structures that a search on learned potentials and DFT's relaxations found. A mean or a change counts from the starting surface. RPBE, rev-vdW-DF2 and HSE06 are single points on the r²SCAN+rVV10 structures and lattice, and of those only rev-vdW-DF2 has dispersion. The cell keeps the untreated lattice, so a modified layer can be strained. Energies have no zero-point, thermal or spin–orbit terms, and none is a barrier. These values haven't been checked against measurements."], "members": [{"member": "F", "r²SCAN+rVV10": -0.43, "RPBE": -0.42, "rev-vdW-DF2": -0.42, "HSE06": -0.4}, {"member": "Cl", "r²SCAN+rVV10": 1.69, "RPBE": 1.66, "rev-vdW-DF2": 1.63, "HSE06": 1.74}], "agreement": {"margin": 0.03, "all methods": {"on_each_member's_sign": {"agree": 2, "disagree": 0}, "on_each_pair's_order": {"agree": 1, "disagree": 0}}, "RPBE against r²SCAN+rVV10": {"on_each_member's_sign": {"agree": 2, "disagree": 0}, "on_each_pair's_order": {"agree": 1, "disagree": 0}, "mean_difference": -0.01, "mean_absolute_difference_as_percent_of_the_mean_size": 1.9, "mean_absolute_difference_in_changes_between_members_as_percent_of_their_mean_size": 1.9}, "rev-vdW-DF2 against r²SCAN+rVV10": {"on_each_member's_sign": {"agree": 2, "disagree": 0}, "on_each_pair's_order": {"agree": 1, "disagree": 0}, "mean_difference": -0.025, "mean_absolute_difference_as_percent_of_the_mean_size": 3.3, "mean_absolute_difference_in_changes_between_members_as_percent_of_their_mean_size": 3.3}, "HSE06 against r²SCAN+rVV10": {"on_each_member's_sign": {"agree": 2, "disagree": 0}, "on_each_pair's_order": {"agree": 1, "disagree": 0}, "mean_difference": 0.04, "mean_absolute_difference_as_percent_of_the_mean_size": 3.8, "mean_absolute_difference_in_changes_between_members_as_percent_of_their_mean_size": 0.9}}}, {"quantity": "the energy to take off AlX₃(g), in eV", "methods_and_checks": ["r²SCAN+rVV10. Each value is one local removal from the lowest structure that a search found, with ligands from within 5 Å. What stays behind was only relaxed, so a value is an upper bound, and can jump by several eV between members with the atom that was within reach and how well its hole heals. All the methods share those structures, so their agreement doesn't make such a jump a trend in etching. None has been checked against a measurement. RPBE, rev-vdW-DF2 and HSE06 are single points on the r²SCAN+rVV10 structures and lattice, and of those only rev-vdW-DF2 has dispersion. The cell keeps the untreated lattice, so a modified layer can be strained. Energies have no zero-point, thermal or spin–orbit terms, and none is a barrier."], "members": [{"member": "F", "note": "Bonds cut: 4 Al–N and 3 Al–F. It had none of its 3 ligands, and took 3 from other atoms.", "r²SCAN+rVV10": 7.28, "RPBE": 5.6, "rev-vdW-DF2": 6.64, "HSE06": 6.57}, {"member": "Cl", "note": "Bonds cut: 4 Al–N. It had none of its 3 ligands, and took 3 from other atoms. With the rest in its lowest known form it would be 4.63 eV in r²SCAN+rVV10.", "r²SCAN+rVV10": 5.62, "RPBE": 3.39, "rev-vdW-DF2": 5.25, "HSE06": 4.72}], "agreement": {"margin": 0.03, "all methods": {"on_each_member's_sign": {"agree": 2, "disagree": 0}, "on_each_pair's_order": {"agree": 1, "disagree": 0}}, "RPBE against r²SCAN+rVV10": {"on_each_member's_sign": {"agree": 2, "disagree": 0}, "on_each_pair's_order": {"agree": 1, "disagree": 0}, "mean_difference": -1.96, "mean_absolute_difference_as_percent_of_the_mean_size": 30.3, "mean_absolute_difference_in_changes_between_members_as_percent_of_their_mean_size": 33.1}, "rev-vdW-DF2 against r²SCAN+rVV10": {"on_each_member's_sign": {"agree": 2, "disagree": 0}, "on_each_pair's_order": {"agree": 1, "disagree": 0}, "mean_difference": -0.505, "mean_absolute_difference_as_percent_of_the_mean_size": 7.8, "mean_absolute_difference_in_changes_between_members_as_percent_of_their_mean_size": 16.3}, "HSE06 against r²SCAN+rVV10": {"on_each_member's_sign": {"agree": 2, "disagree": 0}, "on_each_pair's_order": {"agree": 1, "disagree": 0}, "mean_difference": -0.805, "mean_absolute_difference_as_percent_of_the_mean_size": 12.5, "mean_absolute_difference_in_changes_between_members_as_percent_of_their_mean_size": 11.4}}}, {"quantity": "the energy to take off NH₃(g), in eV", "methods_and_checks": ["r²SCAN+rVV10. Each value is one local removal from the lowest structure that a search found, with ligands from within 5 Å. What stays behind was only relaxed, so a value is an upper bound, and can jump by several eV between members with the atom that was within reach and how well its hole heals. All the methods share those structures, so their agreement doesn't make such a jump a trend in etching. None has been checked against a measurement. RPBE, rev-vdW-DF2 and HSE06 are single points on the r²SCAN+rVV10 structures and lattice, and of those only rev-vdW-DF2 has dispersion. The cell keeps the untreated lattice, so a modified layer can be strained. Energies have no zero-point, thermal or spin–orbit terms, and none is a barrier."], "members": [{"member": "F", "note": "Bonds cut: none. It had 3 of its 3 ligands already.", "r²SCAN+rVV10": 0.48, "RPBE": -0.01, "rev-vdW-DF2": 0.4, "HSE06": 0.21}, {"member": "Cl", "note": "Bonds cut: 1 Al–N and 1 N–H. It had 2 of its 3 ligands, and took 1 from other atoms.", "r²SCAN+rVV10": 0.59, "RPBE": 0.01, "rev-vdW-DF2": 0.55, "HSE06": 0.33}], "agreement": {"margin": 0.03, "all methods": {"on_each_member's_sign": {"agree": 0, "disagree": 0, "too_close_to_tell": 2}, "on_each_pair's_order": {"agree": 0, "disagree": 0, "too_close_to_tell": 1}}, "RPBE against r²SCAN+rVV10": {"on_each_member's_sign": {"agree": 0, "disagree": 0, "too_close_to_tell": 2}, "on_each_pair's_order": {"agree": 0, "disagree": 0, "too_close_to_tell": 1}, "mean_difference": -0.535, "mean_absolute_difference_as_percent_of_the_mean_size": 100.0, "mean_absolute_difference_in_changes_between_members_as_percent_of_their_mean_size": 81.8}, "rev-vdW-DF2 against r²SCAN+rVV10": {"on_each_member's_sign": {"agree": 2, "disagree": 0}, "on_each_pair's_order": {"agree": 1, "disagree": 0}, "mean_difference": -0.06, "mean_absolute_difference_as_percent_of_the_mean_size": 11.2, "mean_absolute_difference_in_changes_between_members_as_percent_of_their_mean_size": 36.4}, "HSE06 against r²SCAN+rVV10": {"on_each_member's_sign": {"agree": 2, "disagree": 0}, "on_each_pair's_order": {"agree": 1, "disagree": 0}, "mean_difference": -0.265, "mean_absolute_difference_as_percent_of_the_mean_size": 49.5, "mean_absolute_difference_in_changes_between_members_as_percent_of_their_mean_size": 9.1}}}]}